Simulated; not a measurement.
{"formula": "Ba4Al3Sn", "space_group": "Pmm2", "property": "orbital make-up of the electronic states", "method": {"name": "r²SCAN, with Löwdin's projections of the states", "program": "our DFT code", "known_error": "In our tests on 61 crystals, our DFT code and VASP agreed within 0.05 eV on a centre and 1 point on a share nine times in ten, but another choice of orbitals often changes a share by 10 to 60% of itself, and typically moves a centre by 0.1 eV, or by 0.3 for an early metal's d and 0.7 for a metal's p."}, "notes": ["Our DFT code projects the states on free atoms' orbitals, made orthogonal by Löwdin's method, and our own script averages over energy, so counts and shares are approximate.", "A shell's centre is the mean energy of the middle 80% of its filled states, over all its element's atoms, and its marks are the means around their 10% and 90% points. Its count includes its share of the bonds, so a formally empty shell has one too.", "Energies are from the Fermi level, and states are counted down to −17 eV. A shell may have gaps between its marks, so its centre is a mean and needn't be a level. Weight in a distant band can pull a mark far out, and the centre too.", "Densities of states are of both spins, and are converged to about 5%, except beside narrow peaks and in dips. Those at the Fermi level are averaged over about 0.1 eV, so beside a steep edge they take in its tail.", "The rest of the states lies in shells that aren't named, such as most elements' outer s, or in no orbital, as between the atoms. Most metals' empty p shells aren't projected on, so their neighbours' counts and shares take in part of that weight.", "The empty d shell of Ba is projected on for the shares, and not for the counts.", "The d shell of Ba is wide enough to take in part of the neighbours' states, so its weight at the Fermi level can be too high.", "These states are calculated without spin–orbit coupling, which would split Ba 5p and Sn 5p."], "caution": "The crystal's structure or ground state is in some doubt; see the notes after the results.", "values": {"filled_shells": {"Ba 5p": {"electrons_per_atom": 6.0, "centre_eV": -14.12, "lower_mark_eV": -14.3, "upper_mark_eV": -13.9}, "Al 3p": {"electrons_per_atom": 2.8, "centre_eV": -1.39, "lower_mark_eV": -5.6, "upper_mark_eV": -0.3}, "Sn 5s": {"electrons_per_atom": 1.5, "centre_eV": -6.99, "lower_mark_eV": -7.8, "upper_mark_eV": -3.8}, "Sn 5p": {"electrons_per_atom": 3.7, "centre_eV": -1.62, "lower_mark_eV": -4.4, "upper_mark_eV": -0.5}}, "states_at_the_fermi_level_per_eV_per_atom": 0.56, "mean_states_per_eV_per_atom_in_ranges_from_the_fermi_level": {"−1.5 to 0 eV": 0.81, "−0.3 to 0 eV": 0.63, "0 to 0.3 eV": 0.67, "0 to 1.5 eV": 0.79}, "shares_at_the_fermi_level_percent": {"Ba 5d": 47, "Al 3p": 39, "Sn 5p": 4, "the rest": 9}, "states_at_the_fermi_level_per_eV_per_atom_of_its_element": {"Ba 5d": 0.52, "Al 3p": 0.59, "Sn 5s": 0.006, "Sn 5p": 0.19}}, "structure": {"cell": {"a": 4.638, "b": 5.233, "c": 12.805}, "sites": [["Ba", "1a", 0, 0, 0], ["Ba", "1b", 0, 0.5, 0.5035], ["Ba", "1c", 0.5, 0, 0.2822], ["Ba", "1d", 0.5, 0.5, 0.7835], ["Al", "1a", 0, 0, 0.6956], ["Al", "1b", 0, 0.5, 0.2052], ["Al", "1c", 0.5, 0, 0.5923], ["Sn", "1d", 0.5, 0.5, 0.0765]], "relaxed_in": "r²SCAN", "starting_structure": "a guess, made by putting other elements into a known structure and scaling its cell"}, "ground_state": {"method": "r²SCAN", "program": "our DFT code", "energy_above_hull_meV_per_atom": 105, "magnetic_order": "ferromagnetic", "kind_of_order_is_decided_in_this_method": false}, "notes_on_the_results": {"notes": ["Within 1.5 eV of the Fermi level the density of states, per eV and atom and averaged over about 0.1 eV, is highest (1.02) at +0.95 eV. Within 1.5 eV of the Fermi level it is lowest (0.56) at the Fermi level.", "The remaining notes are on the crystal's structure and ground state.", "The magnetic order is undecided, since the lowest states are too close to rank with confidence. DFT often gives a metal weak moments that the real one lacks, so this one's may not be real."]}, "run_times": {"this_property": ["Our DFT code, r²SCAN single point with density of states, 2 runs (8 atoms, 168 k-points, 910-point k-mesh for the density of states, spin-polarised): 89 to 98 s each on 16 vCPUs (AMD EPYC).", "Of these, the runs added for the analysis of the shells (methods run: r²SCAN) used 26 vCPU-minutes.", "Of these, the runs added for the analysis of the Fermi level (methods run: r²SCAN) used 24 vCPU-minutes.", "A calculation may also rest on runs that weren't added for it."]}}